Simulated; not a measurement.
{"material": "Pm-3m MgPd(110) on Cmcm SnSe(010)", "family": "metals on semiconductors and insulators", "design": {"substrate": "SnSe Cmcm", "film": "MgPd", "fit": 1}, "method": "One abrupt interface between two stoichiometric slabs in vacuum, at 0 K, with the film strained to the substrate. Indices are on the axes of each space group's standard setting. Each crystal was relaxed beforehand in r²SCAN+rVV10 in VASP. The learned potential PET-MAD ranked its faces and endings, and with D3 chose the arrangement, and but for magnetic metals and some other magnets set the film's thinning and inner displacements and each slab's far face, which DFT holds as they are. r²SCAN+rVV10 in our DFT code (PAW, 480 eV, dipole correction) relaxed up to 6 Å on each side of the interface, and the same atoms of each slab alone, for up to three pairs of endings. The values are those of the pair with the highest work of separation less the cost of its two cuts, which is the potential's less what the bare slabs gain in DFT. Band edges are those of the unstrained bulk crystals in HSE06, plus any spin–orbit shift from r²SCAN in VASP, lined up by the atoms' potentials in each slab's middle, and followed to the interface along any field there.", "check_against_measurements": {"summary": "The barriers were compared with published measurements on 249 pairs, whatever face was measured and with a pair's two barriers related by its measured gap, and were 0.45 eV off for electrons and 0.53 for holes (root mean square), with the largest misses on wide gaps. Their differences between two substrates under one metal beat predicting none, though for electrons only narrowly without the gaps of over 5 eV, but those between two metals on one substrate didn't: they were 0.44 eV off against 0.38, though 70% of those measured at 0.2 eV or more had the right sign. The works were compared with those of 62 pairs, mostly from liquid drops on ceramics or glass and then raised by 28% (the median by which the solid metals' calculated surface energies exceed their liquids' measured surface tensions), and were 0.76 J/m² too high on average, most of all on nitrides, SiC and diamond, and their differences were worse than predicting none (1.04 against 0.54 J/m²). The dipole is unchecked. Where two metals' barriers were calculated to differ by 0.65 eV or more, the measured difference was typically a third of that, so a ranking of metals is the calculation's, and may not hold in real contacts. The 25 electron barriers that were calculated at 0.6 eV or less, with 1.5 eV or more for holes, were 0.5 eV too low on average. About a fifth of the library was added after this comparison: most of its magnets, ordered alloys and semimetals, every crystal of over 24 atoms, and those with Pr, Nd or a noble gas. Eleven electron barriers with those metals, seven of them Cr's, were then 0.77 eV off, or 0.43 without Cr on BN, which was 2.2 eV too low. Three more were stopped unfinished.", "properties": {"electron barrier": {"bar": "missed, with an error in a change of substrate of 0.63 eV, against a bar of 0.40 and 1.31 for predicting no change", "least_change_taken_as_resolved": "0.65 eV"}, "hole barrier": {"bar": "missed, with an error in a change of substrate of 0.80 eV, against a bar of 0.40 and 1.71 for predicting no change", "least_change_taken_as_resolved": "0.8 eV"}}, "failed": {"a barrier's change between two metals on one substrate": "an error of 0.44 eV, against a bar of 0.40 and 0.38 for predicting no change", "work of separation": "an error in a change of 1.04 J/m², against a bar of 0.45 and 0.54 for predicting no change"}}, "known_limit": "Against measurements of liquid metals on crystals with a gap, this method's works of separation did worse than predicting no change. They are those of ideal, clean faces, and can be many times the measured ones, above all on diamond, SiC and nitrides. Our DFT code often warns that a k-mesh, which is shifted off Γ, lacks the crystal's symmetry. For 107 bulk crystals with that warning, the HSE06 gaps were within 0.1 eV of VASP's. Its effect on the slabs is untested.", "warnings": ["Nothing tests how far the two crystals would react in time, or whether this interface could be grown. Other faces, endings or oxygen contents can give very different values."], "caution": "Some of these results are doubtful; see the notes after them.", "substrate": {"formula": "SnSe", "space_group": "Cmcm", "lattice_lengths_A": [4.255, 11.738, 4.228], "face": "(010)", "cells_in_the_ending": 1, "outer_planes_before_relaxing": "SnSe, SnSe at 2.8 Å", "on_the_relaxed_bare_face": "each element's outermost atom lies at a depth of 0.0 Å for Sn and 0.2 Å for Se", "hse06_gap_eV": 0.49, "r2scan_rvv10_gap_without_spin_orbit_coupling_eV": 0.32, "spin_orbit_coupling_included": true, "bare_ionisation_energy_eV": 4.45, "bare_electron_affinity_eV": 3.96}, "film": {"formula": "MgPd", "space_group": "Pm-3m", "lattice_lengths_A": [3.142, 3.142, 3.142], "face": "(110)", "cells_in_the_ending": 1, "outer_planes_before_relaxing": "MgPd, MgPd at 2.2 Å", "on_the_relaxed_bare_face": "each element's outermost atom lies at a depth of 0.0 Å for Mg and 0.3 Å for Pd", "note": "The lattice lengths are the unstrained crystal's, and the bare levels the strained film's.", "bare_work_function_eV": 4.22}, "fit": "4 cells of MgPd(110) on 3 of SnSe(010), with [001] along [101], in 54.0 Å² and 96 atoms; the film is strained by +1.3% and −4.6% in the plane and +2.2% along its normal", "values": {"electron_barrier_eV": 0.06, "hole_barrier_eV": 0.43, "work_of_separation_J_per_m2": 0.99, "shortest_distance_across_A": 2.68, "interface_dipole_eV": 0.2}, "standard_errors": {"electron_barrier_eV": 0.2, "hole_barrier_eV": 0.2, "interface_dipole_eV": 0.2}, "definitions": {"electron_barrier_eV": "The substrate's conduction edge less the Fermi level.", "hole_barrier_eV": "The Fermi level less the substrate's valence edge.", "work_of_separation_J_per_m2": "The energy to part the interface into two relaxed slabs, with the film still strained.", "shortest_distance_across_A": "The shortest distance between an atom of the substrate and one of the film.", "interface_dipole_eV": "How far joining raises the film's levels against the substrate's, from where a common vacuum level puts them.", "standard_errors": "Rough allowances for tied endings, a field in a slab, charge in r²SCAN's bands or a semimetal's gap on the k-mesh. They aren't statistical, and leave out the method's own error."}, "search": ["the learned potential PET-MAD, with D3's dispersion, relaxed 32 placings, and has a work of separation of 1.22 J/m² for this one", "SnSe ends, before relaxing and in one cell of its face, in SnSe, SnSe at 2.8 Å", "MgPd ends, before relaxing and in one cell of its face, in MgPd, MgPd at 2.2 Å"], "other_endings": [], "bonding": "shortest distance across 2.68 Å (Pd–Sn, the film's atom first); contacts within 1.17 times their covalent radii and 0.7 Å of both atoms' shortest: Pd–Sn 3.7 per nm² at 2.68–2.76 Å, Pd–Se 3.7 per nm² at 2.79–2.95 Å, Mg–Sn 5.6 per nm² at 3.03–3.24 Å, Mg–Se 1.9 per nm² at 3.04 Å", "structure": {"cell_A": [[4.228, 4.255, 0.0], [-8.457, 4.255, 0.0], [0.0, 0.0, 48.0]], "symbols": "Sn Se Se Sn Sn Se Se Sn Sn Se Se Sn Sn Se Se Sn Sn Se Se Sn Sn Se Se Sn Sn Se Se Sn Sn Se Se Sn Sn Se Se Sn Sn Se Se Sn Sn Se Se Sn Sn Se Se Sn Mg Pd Mg Pd Mg Pd Mg Pd Mg Pd Mg Pd Mg Pd Mg Pd Mg Pd Mg Pd Mg Pd Mg Pd Mg Pd Mg Pd Mg Pd Mg Pd Mg Pd Mg Pd Mg Pd Mg Pd Mg Pd Mg Pd Mg Pd Mg Pd", "substrate_atoms": 48, "positions_from_the_learned_potential_A": [[-3.31, 4.09, 6.72], [-1.04, 6.31, 6.96], [-3.16, 4.18, 9.42], [-1.21, 6.19, 9.67], [-3.17, 6.38, 12.65], [-1.06, 4.26, 12.9], [-3.17, 6.38, 15.36], [-1.06, 4.26, 15.61], [-3.17, 4.26, 18.52], [-1.06, 6.38, 18.77], [-3.17, 4.26, 21.23], [-1.06, 6.38, 21.47], [-3.55, 6.65, 24.37], [-5.34, 4.43, 24.69], [-3.28, 6.6, 27.24], [-1.42, 4.55, 27.28], [-7.54, 4.09, 6.72], [-5.26, 6.31, 6.96], [-7.38, 4.18, 9.42], [-5.44, 6.19, 9.67], [1.06, 2.13, 12.65], [-5.29, 4.26, 12.9], [1.06, 2.13, 15.36], [-5.29, 4.26, 15.61], [-7.4, 4.26, 18.52], [-5.29, 6.38, 18.77], [-7.4, 4.26, 21.23], [-5.29, 6.38, 21.47], [0.7, 2.25, 24.5], [3.06, 4.42, 24.74], [1.03, 2.23, 27.36], [-5.39, 4.34, 27.43], [0.92, 4.09, 6.72], [-1.04, 2.06, 6.96], [1.07, 4.18, 9.42], [-1.21, 1.94, 9.67], [-3.17, 2.13, 12.65], [3.17, 4.26, 12.9], [-3.17, 2.13, 15.36], [3.17, 4.26, 15.61], [1.06, 4.26, 18.52], [-1.06, 2.13, 18.77], [1.06, 4.26, 21.23], [-1.06, 2.13, 21.47], [-3.45, 2.39, 24.26], [-1.33, 4.23, 24.62], [-3.48, 2.07, 27.09], [2.78, 4.43, 27.51], [-0.46, 1.63, 41.28], [-3.11, 2.16, 41.08], [-2.05, 3.22, 38.93], [2.71, 4.82, 38.96], [-0.46, 1.62, 36.7], [-3.11, 2.16, 36.7], [-2.05, 3.23, 34.42], [2.7, 4.82, 34.47], [-0.45, 1.65, 32.25], [-3.11, 2.16, 32.14], [-2.06, 3.2, 29.88], [2.72, 4.8, 30.12], [-1.52, 6.95, 41.28], [-4.16, 7.48, 41.08], [-7.33, 4.28, 38.93], [-2.58, 5.88, 38.96], [-1.52, 6.94, 36.7], [-4.16, 7.47, 36.7], [-7.33, 4.28, 34.45], [-2.58, 5.88, 34.44], [-1.53, 6.94, 32.19], [-4.17, 7.49, 32.2], [-7.37, 4.29, 29.92], [-2.57, 5.87, 29.96], [1.65, 3.76, 41.28], [-0.99, 4.29, 41.08], [0.06, 5.35, 38.93], [0.59, 2.69, 38.96], [1.65, 3.75, 36.7], [-0.99, 4.28, 36.7], [0.06, 5.35, 34.42], [0.59, 2.69, 34.48], [1.63, 3.74, 32.25], [-0.99, 4.29, 32.13], [0.09, 5.37, 29.88], [0.6, 2.69, 30.01], [-3.64, 4.82, 41.28], [-6.28, 5.35, 41.08], [-5.22, 6.41, 38.93], [-4.69, 3.75, 38.96], [-3.63, 4.81, 36.7], [-6.28, 5.35, 36.7], [-5.22, 6.41, 34.45], [-4.69, 3.75, 34.44], [-3.63, 4.83, 32.2], [-6.28, 5.35, 32.2], [-5.22, 6.42, 29.93], [-4.75, 3.8, 30.02]], "relaxed_positions_A": [[-3.31, 4.09, 6.72], [-1.04, 6.31, 6.96], [-3.16, 4.18, 9.42], [-1.21, 6.19, 9.67], [-3.17, 6.38, 12.65], [-1.06, 4.26, 12.9], [-3.17, 6.38, 15.36], [-1.06, 4.26, 15.61], [-3.17, 4.26, 18.52], [-1.06, 6.38, 18.77], [-3.17, 4.26, 21.23], [-1.06, 6.38, 21.47], [-3.5, 6.63, 24.34], [-5.33, 4.4, 24.63], [-3.27, 6.53, 27.21], [-1.37, 4.52, 27.27], [-7.54, 4.09, 6.72], [-5.26, 6.31, 6.96], [-7.38, 4.18, 9.42], [-5.44, 6.19, 9.67], [1.06, 2.13, 12.65], [-5.29, 4.26, 12.9], [1.06, 2.13, 15.36], [-5.29, 4.26, 15.61], [-7.4, 4.26, 18.52], [-5.29, 6.38, 18.77], [-7.4, 4.26, 21.23], [-5.29, 6.38, 21.47], [0.74, 2.2, 24.48], [3.09, 4.38, 24.67], [1.02, 2.2, 27.35], [-5.37, 4.33, 27.42], [0.92, 4.09, 6.72], [-1.04, 2.06, 6.96], [1.07, 4.18, 9.42], [-1.21, 1.94, 9.67], [-3.17, 2.13, 12.65], [3.17, 4.26, 12.9], [-3.17, 2.13, 15.36], [3.17, 4.26, 15.61], [1.06, 4.26, 18.52], [-1.06, 2.13, 18.77], [1.06, 4.26, 21.23], [-1.06, 2.13, 21.47], [-3.39, 2.42, 24.26], [-1.25, 4.24, 24.6], [-3.41, 2.12, 27.12], [2.81, 4.39, 27.5], [-0.47, 1.63, 41.36], [-3.11, 2.16, 41.16], [-2.05, 3.22, 39.01], [2.7, 4.82, 39.04], [-0.47, 1.62, 36.78], [-3.11, 2.15, 36.78], [-2.06, 3.23, 34.48], [2.7, 4.82, 34.53], [-0.47, 1.65, 32.3], [-3.12, 2.16, 32.18], [-2.07, 3.2, 29.9], [2.71, 4.79, 30.14], [-1.53, 6.95, 41.36], [-4.17, 7.48, 41.16], [-7.34, 4.28, 39.01], [-2.58, 5.88, 39.04], [-1.52, 6.94, 36.78], [-4.17, 7.47, 36.78], [-7.34, 4.28, 34.52], [-2.58, 5.88, 34.51], [-1.54, 6.94, 32.24], [-4.18, 7.48, 32.26], [-7.37, 4.29, 29.98], [-2.59, 5.88, 30.0], [1.65, 3.76, 41.36], [-1.0, 4.29, 41.16], [0.06, 5.35, 39.01], [0.59, 2.69, 39.04], [1.65, 3.75, 36.78], [-1.0, 4.28, 36.78], [0.05, 5.35, 34.48], [0.58, 2.69, 34.55], [1.62, 3.75, 32.3], [-1.0, 4.29, 32.17], [0.07, 5.37, 29.9], [0.59, 2.7, 30.06], [-3.64, 4.82, 41.36], [-6.28, 5.35, 41.16], [-5.22, 6.41, 39.01], [-4.7, 3.75, 39.04], [-3.64, 4.81, 36.78], [-6.28, 5.35, 36.78], [-5.23, 6.41, 34.51], [-4.7, 3.75, 34.5], [-3.63, 4.82, 32.24], [-6.29, 5.35, 32.27], [-5.23, 6.42, 30.0], [-4.75, 3.8, 30.06]], "largest_force_eV_per_A": 0.023}, "notes_on_the_results": {"warnings": ["The Fermi level has reached r²SCAN's own conduction band, whose carriers hold it back, so the barriers are less sure. The edges are read just behind the relaxed atoms."]}, "run_times": ["structure search with the learned potential PET-MAD and D3 (96 atoms): 133 s on 16 vCPUs (AMD EPYC).", "r²SCAN+rVV10 potentials and edges of a bulk crystal in our DFT code (4 atoms): 6 s on 16 vCPUs (AMD EPYC).", "HSE06 band edges of a bulk crystal in our DFT code (4 atoms): 9 s on 16 vCPUs (AMD EPYC).", "r²SCAN+rVV10 relaxation of a slab in our DFT code, 3 runs (48 to 96 atoms): 34 to 865 s each on 16 vCPUs (AMD EPYC).", "r²SCAN+rVV10 single point of a slab in our DFT code, 3 runs (48 to 96 atoms): 24 to 331 s each on 16 vCPUs (AMD EPYC, Intel Xeon)."]}